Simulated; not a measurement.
{"film": "amorphous In–Ga–Zn oxide (In:Ga:Zn = 10:1:1)", "defect": "an added H₂ molecule", "series": "H₂ molecules in amorphous In–Ga–Zn oxide (In:Ga:Zn = 10:1:1), from site to site", "method": "Plane-wave PAW DFT in our DFT code, at the one k-point (¼, ¼, ¼) and at the film's own fixed lattice. r²SCAN found the structures, with the middle of a smooth cutoff at 330 eV in the searches and then at 540 eV. HSE06, DD-PBE0 and HISS are single points at those structures, at 510 eV. DD-PBE0 has 1/ε∞ = 0.25 of exact exchange, by the film's calculated ε∞, and HISS is a double range-separated hybrid. An even number of electrons was relaxed without spin, and then tested for a lower magnetic state in r²SCAN, but in the hybrids only at saddles with a narrow gap. \"HSE06, relaxed\" is no single point, but has each structure converged again in HSE06. At each charge DFT relaxed starting structures about the site, and for a full shell that stayed there a learned potential proposed more. The lowest form at the site was taken, which needn't be the lowest in the cell. Where hops were searched, it then settled, step by step, into any lower minimum that it reaches with its electrons kept, either over less than 0.2 eV or, if that minimum is no hop away, by a way no higher than its lowest hop. Values are for the settled form unless they say otherwise. Only intact H₂ was searched, and a split pair may lie lower. Its turning is treated as a harmonic vibration, which is crude in a wide void. A hop moves an O or H by over 1.5 Å to another site, or changes what an H is bonded to. It keeps any trapped electrons at every minimum and saddle on its way, and in r²SCAN has a barrier back of at least 0.15 eV. Its barrier is r²SCAN's highest saddle over the start, with no zero-point energy or correction for images. Where it has several, those within 0.1 eV of that one were tested too, and some lower ones, as where its prefactor is large. Its rate adds the waiting time over any of them that lengthens the wait by a quarter or more in some method. An untested one may still be the slowest. A rate is along that one way, and counts no time in any minimum but the start. A hop's end may fall further. A single hop may be undone, so these aren't the activation energies of diffusion. Climbing-image nudged elastic bands (NEBs) ran towards the likeliest neighbouring minima. A saddle was sought at each hump, and any that converged was relaxed down both sides, until saddles, or NEBs with no hump, joined the two ends, or a few rounds had run. The lowest hops found are given, with each sort of end in turn. Rates are from harmonic transition-state theory with quantum modes and no thermal expansion, times Skodje and Truhlar's tunnelling factor for a parabolic barrier. A prefactor is one saddle's rate divided by exp(−barrier/kT), so it includes the zero-point energy, which the barrier leaves out. Every method's rate has r²SCAN's prefactor, in which any other mode within 15 cm⁻¹ of zero counts as 15. The modes are the whole cell's, at the lower cutoff. Structures and charges are r²SCAN's. In, Ga and Zn count as bonded to O within 2.65, 2.35 and 2.5 Å, and to H within 2.45, 2.2 and 2.25. A bond to O is broken or made if it passes that by 0.15 Å on both sides. Coordinates are in Å from the O, the vacant site, the H or the middle of two H.", "film's_making": "The film is modelled by 7 cubic, periodic and stoichiometric cells of 177 atoms, with no surface and no hydrogen of their own. A learned potential cooled each from a melt, at 30 K/ps from 1,900 to 700 K, at no pressure. Most compositions were cooled more slowly, but those like this one then tend to crystallise. 1 more of this film's cells was dropped for beginning to crystallise. r²SCAN relaxed the cells to zero pressure, though a cube keeps a shear stress of about 1 GPa, and aged them: it put a vacancy (neutral, and +2) or a proton at each O, or a hydride beside each metal atom, relaxed, undid that and relaxed again, and kept any form that was over 0.04 eV lower with no O–O or metal–metal bond. A wider search can still find lower ones. A sputtered or ALD film isn't made so, and its structure may differ.", "known_errors": "At 34 sites r²SCAN's search was repeated with twice the effort and another seed. Of their 50 lowest barriers, 37 stayed within 0.05 eV. The rest moved by a median of 24%, and three several-fold, mostly as the defect began in another form. At the full cutoff and with opposite finite differences, 12 hops' r²SCAN prefactors moved by 0.08 of a decade (root mean square; 20%), but the harmonic approximation itself wasn't tested. Converged again in cells eight times as large, in r²SCAN at the lower cutoff, 61 barriers moved by 0.10 eV (root mean square; 12% of their mean), and most where the defect rearranges the film widely. Nine more had saddles whose filled level lay over r²SCAN's conduction edge or within 0.3 eV of it, and at least four of those ionised. Even with their electrons kept at the defect, the nine fell by 25% on average (17% in HSE06 at those structures), and two by over 75%. At the same structures, 31 r²SCAN barriers differed in VASP by 0.05 eV (root mean square; 6%). Against the RPA at the same structures, 36 barriers of defects with H were on average 12% lower in r²SCAN, and 7 to 8% in HSE06 and DD-PBE0, while HISS's scattered by 12%. For 24 of bare vacancies, the root mean square difference was 5% in HSE06 and DD-PBE0, 10% in r²SCAN and 14% in HISS.", "lab_check": "We found no measured barrier or rate that is known to be this defect's, so these values are unchecked. Models of films' anneals and transistors' drift that were built on like calculations have missed their tests against measurements.", "cell": {"atoms": "In60 Ga6 Zn6 O105", "side_Å": 13.35, "film's_density_g/cm³": 6.57}, "site": "cell 5, site 114, an O that was chosen beside its cell's widest void", "charges": [{"charge": "0", "start": {"hydrogen_is": "one H on metal and a hydroxyl", "hydrogen": [{"nearest_O_Å": 0.975, "next_O_Å": 1.92, "between_those_O_Å": 2.56, "nearest_O's_metals": "In at 2.10 Å (6 O), In at 2.26 Å (6 O), In at 2.32 Å (5 O)", "other_H_Å": 2.173, "Bader_charge_e": 0.6}, {"nearest_O_Å": 2.627, "its_metals": "In at 1.89 Å (4 O), In at 2.02 Å (5 O)", "other_H_Å": 2.173, "Bader_charge_e": -0.47}]}, "search": "99 relaxations at neighbouring places, 43 NEBs and 50 saddles", "hops": [{"hop": "the proton moves to another O", "saddles_on_the_way": 2, "at_the_highest": "a rearrangement on the way", "places_move,_whichever_atoms_take_them,_by_Å": {"the hydroxyl's O": 2.69, "the proton": 2.74, "the hydride": 0.08}, "film's_change": {"furthest_move": "O by 0.61 Å", "move_over_0.5_Å": "1 O"}, "saddle": {"its_unstable_mode_moves_most": "H", "hydrogen": [{"nearest_O_Å": 0.97, "next_O_Å": 2.13, "between_those_O_Å": 2.97, "nearest_O's_metals": "In at 2.13 Å (6 O), In at 2.13 Å (5 O)", "other_H_Å": 3.55, "Bader_charge_e": 0.57}, {"nearest_O_Å": 2.628, "its_metals": "In at 1.86 Å (4 O), In at 2.00 Å (5 O)", "other_H_Å": 3.55, "Bader_charge_e": -0.45}], "atoms_within_3.5_Å_of_the_moving_H_xyz": "H 0.00 0.00 0.00; O 0.78 0.56 -0.09; O -2.12 0.02 0.18; O 0.64 -1.15 1.99; In -0.23 2.31 0.59; In 0.44 -2.50 0.38; In 1.33 1.21 -2.04; In -2.04 -0.77 -1.85; O -0.55 -2.41 -1.56; O -0.61 0.44 -2.88; O -0.83 1.60 2.39; O 1.78 -0.73 -2.71; O 0.57 3.01 -1.31", "imaginary_wavenumber_cm⁻¹": 115}, "end": {"hydrogen_is": "one H on metal and a hydroxyl", "hydrogen": [{"nearest_O_Å": 1.036, "next_O_Å": 1.51, "between_those_O_Å": 2.54, "nearest_O's_metals": "In at 2.21 Å (6 O), In at 2.25 Å (5 O), In at 2.26 Å (5 O)", "other_H_Å": 4.018, "Bader_charge_e": 0.6}, {"nearest_O_Å": 2.62, "its_metals": "In at 1.88 Å (4 O), In at 2.09 Å (5 O)", "other_H_Å": 4.018, "Bader_charge_e": -0.46}]}, "end_over_the_start_eV": {"r²SCAN": 0.63, "HSE06": 0.54, "DD-PBE0": 0.55, "HISS": 0.49, "HSE06, relaxed": 0.56}, "barrier_eV": {"r²SCAN": 0.84, "HSE06": 0.73, "DD-PBE0": 0.73, "HISS": 0.66, "HSE06, relaxed": 0.72}, "barrier's_range_across_methods": {"eV": 0.18, "percent_of_their_mean": 25}, "zero-point_change_eV": 0.02, "rates": {"100 °C": {"prefactor_THz": 1.8, "log10_of_the_rate_per_second": {"r²SCAN": 0.9, "HSE06": 2.4, "DD-PBE0": 2.4, "HISS": 3.4, "HSE06, relaxed": 2.5}, "range_in_decades": 2.5, "H's_rate_over_D's": 1.1}, "250 °C": {"prefactor_THz": 2.1, "log10_of_the_rate_per_second": {"r²SCAN": 4.2, "HSE06": 5.3, "DD-PBE0": 5.3, "HISS": 6.0, "HSE06, relaxed": 5.4}, "range_in_decades": 1.8, "H's_rate_over_D's": 1.1}, "400 °C": {"prefactor_THz": 2.3, "log10_of_the_rate_per_second": {"r²SCAN": 6.1, "HSE06": 6.9, "DD-PBE0": 6.9, "HISS": 7.4, "HSE06, relaxed": 7.0}, "range_in_decades": 1.4, "H's_rate_over_D's": 1.1}}}, {"hop": "the proton moves to another O", "saddles_on_the_way": 1, "places_move,_whichever_atoms_take_them,_by_Å": {"the hydroxyl's O": 2.76, "the proton": 1.83, "the hydride": 0.12}, "film's_change": {"furthest_move": "O by 0.34 Å"}, "saddle": {"its_unstable_mode_moves_most": "H", "hydrogen": [{"nearest_O_Å": 1.207, "next_O_Å": 1.27, "between_those_O_Å": 2.4, "nearest_O's_metals": "In at 2.12 Å (5 O), In at 2.15 Å (6 O), In at 2.23 Å (6 O)", "other_H_Å": 2.479, "Bader_charge_e": 0.59}, {"nearest_O_Å": 2.6, "its_metals": "In at 1.85 Å (4 O), In at 1.99 Å (5 O)", "other_H_Å": 2.479, "Bader_charge_e": -0.45}], "atoms_within_3.5_Å_of_the_moving_H_xyz": "H 0.00 0.00 0.00; O 0.10 0.72 0.96; O -0.61 -0.89 -0.68; In -1.90 -0.07 0.96; H 1.33 1.39 -1.56; In 0.41 -2.44 0.18; In 0.86 2.47 0.04; O -2.38 1.38 -0.53; O -0.97 -1.86 1.91; O 2.11 -1.49 1.24; In 1.62 0.31 2.54; O 2.76 1.29 0.67; Ga 3.16 -0.45 0.10; O -0.64 0.12 -3.19; In -1.09 -1.83 -2.68; O 2.88 -0.93 -1.60", "imaginary_wavenumber_cm⁻¹": 1124}, "end": {"hydrogen_is": "one H on metal and a hydroxyl", "hydrogen": [{"nearest_O_Å": 0.984, "next_O_Å": 1.93, "between_those_O_Å": 2.71, "nearest_O's_metals": "In at 2.19 Å (5 O), In at 2.20 Å (6 O), In at 2.26 Å (6 O)", "other_H_Å": 2.432, "Bader_charge_e": 0.58}, {"nearest_O_Å": 2.587, "its_metals": "In at 1.88 Å (4 O), In at 1.97 Å (5 O)", "other_H_Å": 2.432, "Bader_charge_e": -0.45}]}, "end_over_the_start_eV": {"r²SCAN": 0.77, "HSE06": 0.69, "DD-PBE0": 0.69, "HISS": 0.64, "HSE06, relaxed": 0.72}, "barrier_eV": {"r²SCAN": 0.99, "HSE06": 0.97, "DD-PBE0": 0.98, "HISS": 1.02, "HSE06, relaxed": 1.0}, "barrier's_range_across_methods": {"eV": 0.05, "percent_of_their_mean": 5}, "zero-point_change_eV": -0.1, "rates": {"100 °C": {"prefactor_THz": 410.0, "log10_of_the_rate_per_second": {"r²SCAN": 1.3, "HSE06": 1.5, "DD-PBE0": 1.4, "HISS": 0.8, "HSE06, relaxed": 1.1}, "range_in_decades": 0.7, "H's_rate_over_D's": 4.5}, "250 °C": {"prefactor_THz": 120.0, "log10_of_the_rate_per_second": {"r²SCAN": 4.6, "HSE06": 4.8, "DD-PBE0": 4.7, "HISS": 4.3, "HSE06, relaxed": 4.4}, "range_in_decades": 0.5, "H's_rate_over_D's": 2.9}, "400 °C": {"prefactor_THz": 68.0, "log10_of_the_rate_per_second": {"r²SCAN": 6.5, "HSE06": 6.6, "DD-PBE0": 6.5, "HISS": 6.2, "HSE06, relaxed": 6.3}, "range_in_decades": 0.4, "H's_rate_over_D's": 2.4}}}, {"hop": "from one H on metal and a hydroxyl to H₂", "saddles_on_the_way": 2, "H_moves_Å": [3.63, 4.74], "film's_change": {"furthest_move": "In by 0.85 Å", "move_over_0.5_Å": "2 In and 1 O", "bonds_broken": "2 In–O", "bonds_made": "2 In–O"}, "saddle": {"its_unstable_mode_moves_most": "H", "hydrogen": [{"nearest_O_Å": 2.281, "other_H_Å": 0.744, "Bader_charge_e": -0.04}, {"nearest_O_Å": 2.198, "its_metals": "In at 2.42 Å (5 O)", "other_H_Å": 0.744, "Bader_charge_e": 0.03}], "atoms_within_3.5_Å_of_the_moving_H_xyz": "H 0.00 0.00 0.00; H 0.01 0.04 -0.74; O 0.43 -1.94 0.94; O -1.80 1.41 -0.51; In 2.02 -1.33 -0.14; O -1.56 0.01 1.91; O 2.30 0.45 0.97; In -2.52 -0.40 0.12; O 2.08 0.16 -1.71; O -0.53 0.15 -2.97; In 2.42 1.88 -0.54; In -0.34 -1.34 2.85; In -1.00 2.09 -2.27; Ga 0.93 -0.97 -3.00; O 0.93 3.10 -1.31", "imaginary_wavenumber_cm⁻¹": 179}, "end": {"hydrogen_is": "H₂", "hydrogen": [{"nearest_O_Å": 2.306, "its_metals": "In at 2.33 Å (5 O)", "other_H_Å": 0.763, "Bader_charge_e": -0.09}, {"nearest_O_Å": 1.931, "its_metals": "In at 2.42 Å (5 O)", "other_H_Å": 0.763, "Bader_charge_e": 0.08}]}, "end_over_the_start_eV": {"r²SCAN": 0.9, "HSE06": 0.7, "DD-PBE0": 0.71, "HISS": 0.41, "HSE06, relaxed": 0.73}, "barrier_eV": {"r²SCAN": 1.38, "HSE06": 1.16, "DD-PBE0": 1.16, "HISS": 0.85, "HSE06, relaxed": 1.2}, "barrier's_range_across_methods": {"eV": 0.52, "percent_of_their_mean": 46}, "zero-point_change_eV": 0.05, "rates": {"100 °C": {"prefactor_THz": 0.75, "log10_of_the_rate_per_second": {"r²SCAN": -6.7, "HSE06": -3.8, "DD-PBE0": -3.8, "HISS": 0.4, "HSE06, relaxed": -4.3}, "range_in_decades": 7.1, "H's_rate_over_D's": 1.5}, "250 °C": {"prefactor_THz": 1.0, "log10_of_the_rate_per_second": {"r²SCAN": -1.2, "HSE06": 0.9, "DD-PBE0": 0.8, "HISS": 3.8, "HSE06, relaxed": 0.5}, "range_in_decades": 5.0, "H's_rate_over_D's": 1.3}, "400 °C": {"prefactor_THz": 1.2, "log10_of_the_rate_per_second": {"r²SCAN": 1.8, "HSE06": 3.4, "DD-PBE0": 3.4, "HISS": 5.7, "HSE06, relaxed": 3.1}, "range_in_decades": 3.9, "H's_rate_over_D's": 1.3}}}]}], "note_on_the_runs": "A run of rough relaxations has up to four, with the time of all and the steps of the longest.", "run_times": ["rough r²SCAN relaxations of a search, in our DFT code, 27 runs (179 atoms): 67 to 668 s each on 8 vCPUs (AMD EPYC, Intel Xeon).", "rough r²SCAN bands, with their saddles and descents, in our DFT code, 43 runs (179 atoms): 105 to 2,413 s each on 8 vCPUs (AMD EPYC, Intel Xeon).", "r²SCAN saddle search and single point, in our DFT code, 3 runs (179 atoms): 269 to 549 s each on 8 vCPUs (AMD EPYC, Intel Xeon).", "single points in HSE06, DD-PBE0, HISS, with the search for lower states, in our DFT code, 6 runs (179 atoms): 47 to 65 s each on one H100.", "HSE06 saddle search and single point, in our DFT code, 3 runs (179 atoms): 36 to 47 s each on one H100.", "r²SCAN relaxation and single point, in our DFT code, 3 runs (179 atoms): 185 to 262 s each on 8 vCPUs (AMD EPYC).", "HSE06 relaxation and single point, in our DFT code, 3 runs (179 atoms): 28 to 32 s each on one H100.", "the whole cell's rough r²SCAN force constants, by finite differences, in our DFT code, 4 runs (179 atoms): 221 to 318 s each on one H100."]}